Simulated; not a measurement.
{"series": "Adsorption of compounds of Al on bare α-Al₂O₃(1-102)", "what_changes": "the ligands", "about": "These values are gathered from the members' own records, and the series may have further members that aren't given here. A pair of members is compared in the methods that have both. The methods disagree on it if two put it in opposite orders, each by more than any stated margin, and it's otherwise too close to tell if one is within that margin. Signs are counted likewise. A percentage is null where the mean size is within the margin. Agreement between methods doesn't show that they're right.", "quantities": [{"quantity": "adsorption energy, in eV", "methods_and_checks": ["Plane-wave PAW DFT, with one adsorbate in a periodic slab's cell. A learned potential proposed the poses, r²SCAN+rVV10 relaxed the best, and the other functionals took its lowest structure, which they relaxed again on metals and left as it was elsewhere, so another form may be lower in them. Each value is for the lowest structure found in which the adsorbate stays whole, counted from the clean slab and the free adsorbate, and is negative for binding. A member that reacted in every start, or in effect in its lowest structure, is missing. Reactions weren't searched for and no barrier was calculated, so a member with no remark on a lower product may be only metastable too. Members can also differ in their cell, as each one's coverage shows, and unlike surfaces in their slab's thickness and in how fully they're ended."], "members": [{"member": "AlCl3", "note": "0.8 per nm²; Al bonded to the surface's O at 1.84 Å; counted from the monomer, though its vapour can be largely dimers; its class is unchecked against measurements", "r²SCAN+rVV10": -3.64, "rev-vdW-DF2": -3.24, "RPBE-D3": -3.02, "HSE06-D3": -3.92, "ωB97M-V": -3.72}, {"member": "AlMe2Cl", "note": "0.8 per nm²; Al bonded to the surface's O at 1.91 Å; counted from the monomer, though its vapour can be largely dimers; its class is unchecked against measurements", "r²SCAN+rVV10": -3.08, "rev-vdW-DF2": -2.68, "RPBE-D3": -2.59, "HSE06-D3": -3.26, "ωB97M-V": -3.11}, {"member": "AlMe3", "note": "0.8 per nm²; Al bonded to the surface's O at 1.80 Å; counted from the monomer, though its vapour can be largely dimers; its class is unchecked against measurements", "r²SCAN+rVV10": -2.65, "rev-vdW-DF2": -2.27, "RPBE-D3": -2.2, "HSE06-D3": -2.78, "ωB97M-V": -2.65}], "agreement": {"margin": 0.05, "all methods": {"on_each_member's_sign": {"agree": 3, "disagree": 0}, "on_each_pair's_order": {"agree": 3, "disagree": 0}}, "rev-vdW-DF2 against r²SCAN+rVV10": {"on_each_member's_sign": {"agree": 3, "disagree": 0}, "on_each_pair's_order": {"agree": 3, "disagree": 0}, "mean_difference": 0.393, "mean_absolute_difference_as_percent_of_the_mean_size": 12.6, "mean_absolute_difference_in_changes_between_members_as_percent_of_their_mean_size": 2.0}, "RPBE-D3 against r²SCAN+rVV10": {"on_each_member's_sign": {"agree": 3, "disagree": 0}, "on_each_pair's_order": {"agree": 3, "disagree": 0}, "mean_difference": 0.52, "mean_absolute_difference_as_percent_of_the_mean_size": 16.6, "mean_absolute_difference_in_changes_between_members_as_percent_of_their_mean_size": 17.2}, "HSE06-D3 against r²SCAN+rVV10": {"on_each_member's_sign": {"agree": 3, "disagree": 0}, "on_each_pair's_order": {"agree": 3, "disagree": 0}, "mean_difference": -0.197, "mean_absolute_difference_as_percent_of_the_mean_size": 6.3, "mean_absolute_difference_in_changes_between_members_as_percent_of_their_mean_size": 15.2}, "ωB97M-V against r²SCAN+rVV10": {"on_each_member's_sign": {"agree": 3, "disagree": 0}, "on_each_pair's_order": {"agree": 3, "disagree": 0}, "mean_difference": -0.0367, "mean_absolute_difference_as_percent_of_the_mean_size": 1.2, "mean_absolute_difference_in_changes_between_members_as_percent_of_their_mean_size": 8.1}}}]}